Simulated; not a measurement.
{"formula": "Li3RuH7", "space_group": "P4_2/mnm", "property": "Bader charges", "method": {"name": "r²SCAN, with Bader's analysis of the density", "program": "our DFT code", "known_error": "In our tests on over 100 crystals, our DFT code's and VASP's mean charges of an element differed by 0.01 e in the median, and by about 0.3 e at most, in perchlorates, where our DFT code's match a calculation with all the electrons."}, "notes": ["Sites are numbered by element in the order of the structure's list, and are given only where an element's atoms differ by 0.05 e or more.", "A Bader charge is not an oxidation state: in a salt it's usually smaller, and in an alloy it also counts how the atoms share the space.", "Our own script averages the atoms' charges, and gives any maximum of the density on a bond between two like atoms of a non-metal or metalloid to those atoms.", "The remaining notes are on the crystal's structure and ground state.", "The gap in r²SCAN is typically 20 to 30% too narrow, by our tests."], "values": {"mean_charges_e": {"Li": 0.89, "Ru": 0.24, "H": -0.42}, "charges_of_unlike_sites_e": {"H1": -0.36, "H2": -0.51, "H3": -0.38, "H4": -0.39}, "mean_basin_volumes_Å3": {"Li": 3.6, "Ru": 17.1, "H": 8.4}}, "structure": {"cell": {"a": 8.432, "c": 4.884}, "sites": [["Li", "4f", 0.1124, 0.1124, 0], ["Li", "8i", 0.1952, 0.4615, 0], ["Ru", "4g", 0.2058, 0.7942, 0], ["H", "4g", 0.344, 0.656, 0], ["H", "8i", 0.059, 0.6556, 0], ["H", "8j", 0.2512, 0.2512, 0.1847], ["H", "8j", 0.4032, 0.4032, 0.2918]], "relaxed_in": "r²SCAN", "starting_structure": "a guess, made by putting other elements into another crystal's structure, and relaxing or resizing it with learned potentials"}, "ground_state": {"method": "r²SCAN", "program": "our DFT code", "energy_above_hull_meV_per_atom": 0, "magnetic_order": "none"}, "run_times": {"this_property": ["Our DFT code, r²SCAN single point with Bader charges (44 atoms, 128 k-points): 11 s on 16 vCPUs (Intel Xeon)."]}}